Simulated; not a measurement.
{"series": "Adsorption of MoF6 on bixbyite In₂O₃(111)", "what_changes": "how the surface is ended", "about": "These values are gathered from the members' own records, and the series may have further members that aren't given here. A pair of members is compared in the methods that have both. The methods disagree on it if two put it in opposite orders, each by more than any stated margin, and it's otherwise too close to tell if one is within that margin. Signs are counted likewise. A percentage is null where the mean size is within the margin. Agreement between methods doesn't show that they're right.", "quantities": [{"quantity": "adsorption energy, in eV", "methods_and_checks": ["Plane-wave PAW DFT, with one adsorbate in a periodic slab's cell. A learned potential proposed the poses, r²SCAN+rVV10 relaxed the best, and the other functionals took its lowest structure, which they relaxed again on metals and left as it was elsewhere, so another form may be lower in them. Each value is for the lowest structure found in which the adsorbate stays whole, counted from the clean slab and the free adsorbate, and is negative for binding. A member that reacted in every start, or in effect in its lowest structure, is missing. Reactions weren't searched for and no barrier was calculated, so a member with no remark on a lower product may be only metastable too. Members can also differ in their cell, as each one's coverage shows, and unlike surfaces in their slab's thickness and in how fully they're ended."], "members": [{"member": "bare bixbyite In₂O₃(111)", "note": "0.6 per nm²; Mo bonded to the surface's O at 1.82 Å, with 1 Mo–F bond much stretched, with 1 In–O bond of the slab opened; the search also met a lower product of a reaction, at -3.91 eV in r²SCAN+rVV10; its class is unchecked against measurements; its own record has a doubt", "r²SCAN+rVV10": -2.13, "rev-vdW-DF2": -1.43, "RPBE-D3": -1.17, "HSE06-D3": -2.1, "ωB97M-V": -2.21}, {"member": "fluorinated bixbyite In₂O₃(111), with 3.4 bridging F per nm²", "note": "0.6 per nm²; Mo bonded to the surface's O at 1.85 Å, with 1 In–O bond of the slab opened; the search also met a lower product of a reaction, at -2.63 eV in r²SCAN+rVV10; its class is unchecked against measurements", "r²SCAN+rVV10": -1.77, "rev-vdW-DF2": -0.96, "RPBE-D3": -0.52, "HSE06-D3": -1.57, "ωB97M-V": -1.71}, {"member": "hydroxylated bixbyite In₂O₃(111), with 3.4 bridging OH per nm²", "note": "0.6 per nm²; Mo bonded to the surface's O at 1.80 Å, hydrogen-bonded, with 1 In–O bond of the slab opened; the search also met a lower product of a reaction, at -3.15 eV in r²SCAN+rVV10; its class is unchecked against measurements", "r²SCAN+rVV10": -2.2, "rev-vdW-DF2": -1.53, "RPBE-D3": -1.21, "HSE06-D3": -2.05, "ωB97M-V": -2.18}], "agreement": {"margin": 0.05, "all methods": {"on_each_member's_sign": {"agree": 3, "disagree": 0}, "on_each_pair's_order": {"agree": 2, "disagree": 0, "too_close_to_tell": 1}}, "rev-vdW-DF2 against r²SCAN+rVV10": {"on_each_member's_sign": {"agree": 3, "disagree": 0}, "on_each_pair's_order": {"agree": 3, "disagree": 0}, "mean_difference": 0.727, "mean_absolute_difference_as_percent_of_the_mean_size": 35.7, "mean_absolute_difference_in_changes_between_members_as_percent_of_their_mean_size": 32.6}, "RPBE-D3 against r²SCAN+rVV10": {"on_each_member's_sign": {"agree": 3, "disagree": 0}, "on_each_pair's_order": {"agree": 2, "disagree": 0, "too_close_to_tell": 1}, "mean_difference": 1.07, "mean_absolute_difference_as_percent_of_the_mean_size": 52.5, "mean_absolute_difference_in_changes_between_members_as_percent_of_their_mean_size": 67.4}, "HSE06-D3 against r²SCAN+rVV10": {"on_each_member's_sign": {"agree": 3, "disagree": 0}, "on_each_pair's_order": {"agree": 2, "disagree": 0, "too_close_to_tell": 1}, "mean_difference": 0.127, "mean_absolute_difference_as_percent_of_the_mean_size": 6.2, "mean_absolute_difference_in_changes_between_members_as_percent_of_their_mean_size": 39.5}, "ωB97M-V against r²SCAN+rVV10": {"on_each_member's_sign": {"agree": 3, "disagree": 0}, "on_each_pair's_order": {"agree": 2, "disagree": 0, "too_close_to_tell": 1}, "mean_difference": 0.0, "mean_absolute_difference_as_percent_of_the_mean_size": 2.6, "mean_absolute_difference_in_changes_between_members_as_percent_of_their_mean_size": 32.6}}}]}